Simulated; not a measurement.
{"series": "Ordered monolayers: R = pentafluorophenyl; bare AlN(10-10); 4.32 molecules per nm²", "what_changes": "the head", "about": "These values are gathered from the members' own records, and the series may have further members that aren't given here. A pair of members is compared in the methods that have both. The methods disagree on it if two put it in opposite orders, each by more than any stated margin, and it's otherwise too close to tell if one is within that margin. Signs are counted likewise. A percentage is null where the mean size is within the margin. Agreement between methods doesn't show that they're right.", "quantities": [{"quantity": "the energy of the equation, per molecule, in eV", "methods_and_checks": ["Plane-wave PAW DFT in VASP 6.6.1, at 0 K with no vibrations. rev-vdW-DF2 relaxed the structures, and r²SCAN+rVV10, optB88-vdW and BEEF-vdW are single points on those. These calculations missed our marks against measured monolayers, as their changes of work function are off by 69 to 87%, mostly too negative, and their energies are unchecked. A second, harder search of 55 random layers found a packing over 0.1 eV lower for 3 of them, by up to 0.3 eV (16%). It moved their changes of work function, which depend strongly on the packing, by about 0.14 eV (12%) on average, and by up to 1.6 eV."], "members": [{"member": "R–COOH → RCOO* + H*", "rev-vdW-DF2": -4.39, "r²SCAN+rVV10": -4.77, "optB88-vdW": -4.76, "BEEF-vdW": -4.16}, {"member": "R–PO(OH)₂ → RPO₃H* + H*", "note": "Protons moved as it relaxed. In each cell the molecules have given 4 to the face, where by the equation they give 2. The values are of the relaxed structure. The molecules have pulled 1 Al a cell out of the face, so they may go on to etch it.", "rev-vdW-DF2": -5.8, "r²SCAN+rVV10": -6.36, "optB88-vdW": -6.24, "BEEF-vdW": -5.34}, {"member": "R–SH → RS* + H*", "rev-vdW-DF2": -3.11, "r²SCAN+rVV10": -3.41, "optB88-vdW": -3.36, "BEEF-vdW": -2.83}], "agreement": {"margin": 0.1, "all methods": {"on_each_member's_sign": {"agree": 3, "disagree": 0}, "on_each_pair's_order": {"agree": 3, "disagree": 0}}, "r²SCAN+rVV10 against rev-vdW-DF2": {"on_each_member's_sign": {"agree": 3, "disagree": 0}, "on_each_pair's_order": {"agree": 3, "disagree": 0}, "mean_difference": -0.413, "mean_absolute_difference_as_percent_of_the_mean_size": 9.3, "mean_absolute_difference_in_changes_between_members_as_percent_of_their_mean_size": 9.7}, "optB88-vdW against rev-vdW-DF2": {"on_each_member's_sign": {"agree": 3, "disagree": 0}, "on_each_pair's_order": {"agree": 3, "disagree": 0}, "mean_difference": -0.353, "mean_absolute_difference_as_percent_of_the_mean_size": 8.0, "mean_absolute_difference_in_changes_between_members_as_percent_of_their_mean_size": 7.1}, "BEEF-vdW against rev-vdW-DF2": {"on_each_member's_sign": {"agree": 3, "disagree": 0}, "on_each_pair's_order": {"agree": 3, "disagree": 0}, "mean_difference": 0.323, "mean_absolute_difference_as_percent_of_the_mean_size": 7.3, "mean_absolute_difference_in_changes_between_members_as_percent_of_their_mean_size": 8.6}}}, {"quantity": "the change of work function, in eV", "methods_and_checks": ["Plane-wave PAW DFT in VASP 6.6.1, at 0 K with no vibrations. rev-vdW-DF2 relaxed the structures, and r²SCAN+rVV10, optB88-vdW and BEEF-vdW are single points on those. These calculations missed our marks against measured monolayers, as their changes of work function are off by 69 to 87%, mostly too negative, and their energies are unchecked. A second, harder search of 55 random layers found a packing over 0.1 eV lower for 3 of them, by up to 0.3 eV (16%). It moved their changes of work function, which depend strongly on the packing, by about 0.14 eV (12%) on average, and by up to 1.6 eV."], "members": [{"member": "R–COOH → RCOO* + H*", "rev-vdW-DF2": 0.37, "r²SCAN+rVV10": 0.37, "optB88-vdW": 0.39, "BEEF-vdW": 0.53}, {"member": "R–PO(OH)₂ → RPO₃H* + H*", "note": "Protons moved as it relaxed. In each cell the molecules have given 4 to the face, where by the equation they give 2. The values are of the relaxed structure. The molecules have pulled 1 Al a cell out of the face, so they may go on to etch it.", "rev-vdW-DF2": 0.81, "r²SCAN+rVV10": 0.86, "optB88-vdW": 0.84, "BEEF-vdW": 1.01}, {"member": "R–SH → RS* + H*", "rev-vdW-DF2": 1.02, "r²SCAN+rVV10": 1.01, "optB88-vdW": 1.06, "BEEF-vdW": 1.19}], "agreement": {"margin": 0.3, "all methods": {"on_each_member's_sign": {"agree": 3, "disagree": 0}, "on_each_pair's_order": {"agree": 2, "disagree": 0, "too_close_to_tell": 1}}, "r²SCAN+rVV10 against rev-vdW-DF2": {"on_each_member's_sign": {"agree": 3, "disagree": 0}, "on_each_pair's_order": {"agree": 2, "disagree": 0, "too_close_to_tell": 1}, "mean_difference": 0.0133, "mean_absolute_difference_as_percent_of_the_mean_size": 2.7, "mean_absolute_difference_in_changes_between_members_as_percent_of_their_mean_size": 9.2}, "optB88-vdW against rev-vdW-DF2": {"on_each_member's_sign": {"agree": 3, "disagree": 0}, "on_each_pair's_order": {"agree": 2, "disagree": 0, "too_close_to_tell": 1}, "mean_difference": 0.03, "mean_absolute_difference_as_percent_of_the_mean_size": 4.1, "mean_absolute_difference_in_changes_between_members_as_percent_of_their_mean_size": 3.1}, "BEEF-vdW against rev-vdW-DF2": {"on_each_member's_sign": {"agree": 3, "disagree": 0}, "on_each_pair's_order": {"agree": 2, "disagree": 0, "too_close_to_tell": 1}, "mean_difference": 0.177, "mean_absolute_difference_as_percent_of_the_mean_size": 24.1, "mean_absolute_difference_in_changes_between_members_as_percent_of_their_mean_size": 6.2}}}]}